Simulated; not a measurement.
{"film": "amorphous In–Ga–Zn oxide (In:Ga:Zn = 2:1:1)", "defect": "one Cl in place of an O", "series": "Cl atoms in place of O in amorphous In–Ga–Zn oxide (In:Ga:Zn = 2:1:1), from site to site", "method": "Plane-wave PAW DFT in our DFT code, at the one k-point (¼, ¼, ¼) and at the film's own fixed lattice. r²SCAN found the structures, with the middle of a smooth cutoff at 330 eV in the searches and then at 540 eV. HSE06, DD-PBE0 and HISS are single points at those structures, at 510 eV. DD-PBE0 has 1/ε∞ = 0.267 of exact exchange, by the film's calculated ε∞, and HISS is a double range-separated hybrid. An even number of electrons was relaxed without spin, and then tested for a lower magnetic state in r²SCAN, but not in the hybrids. \"HSE06, relaxed\" is no single point, but has each structure converged again in HSE06. At each charge DFT relaxed starting structures about the site. Where a first round of those gave a form of the wanted sort, with an even number of electrons, a learned potential proposed more. The lowest form of that sort was taken, which needn't be the lowest in the cell. Where hops were searched, it then settled, step by step, into any lower minimum that it reaches with its charge kept, either over less than 0.2 eV or, if that minimum is no hop away, by a way no higher than its lowest hop. The film wasn't annealed about it. At +1 it's the ion Cl⁻ at the chosen O's site, or within 2.5 Å of it. At −1, r²SCAN searched for a form that traps two further electrons on metals, of which one lies within 4.2 Å of that site or of the ion. Where there is none, or the level (+1/−1) lies over the conduction edge, it's a shallow donor as far as this search shows, and any such trap is at most metastable. Its starts had the ion at or beside its site, so that form and level are for an ion that has had no time to diffuse away. Parting into a neutral vacancy and a distant ion is often lower, and is estimated apart, where both were calculated. That adds the vacancy's formation energy to that of the added ion that is its cell's lowest in r²SCAN, with no interaction or barrier. Charge 0 wasn't searched, since all three traps of one electron that we tested gave it to the band in a larger cell. A hop moves the defect by over 1.5 Å, or changes which anions are bonded to each other. It keeps its charge all the way, and in r²SCAN has a barrier back of at least 0.15 eV. Ways on which the charge leaves for a band weren't aimed at, and don't count. A move of under 2.5 Å counts only if the ion both loses a metal and gains one. Changing places with an O was hardly searched. A hop may only cross the void that it's in, and leaving that can take several times as much, so the lowest doesn't show how mobile it is. Its hops were aimed at places between the film's atoms. Most leave its own site vacant, though an O may move in. Those by way of a second vacancy, which may be far lower, weren't searched. A hop's barrier is r²SCAN's highest saddle over the start, with no zero-point energy or correction for images. Where it has several, those within 0.1 eV of that one were tested too, and some lower ones, as where its prefactor is large. Its rate adds the waiting time over any of them that lengthens the wait by a quarter or more in some method. An untested one may still be the slowest. A rate is along that one way, and counts no time in any minimum but the start. A hop's end may fall further. A single hop may be undone, so these aren't the activation energies of diffusion. Climbing-image nudged elastic bands (NEBs) ran towards the likeliest neighbouring minima. A saddle was sought at each hump, and any that converged was relaxed down both sides, until saddles, or NEBs with no hump, joined the two ends, or a few rounds had run. The lowest hops found are given, with each sort of end in turn. Rates are from harmonic transition-state theory with quantum modes and no thermal expansion, times Skodje and Truhlar's tunnelling factor for a parabolic barrier. A prefactor is one saddle's rate divided by exp(−barrier/kT), so it includes the zero-point energy, which the barrier leaves out. Every method's rate has r²SCAN's prefactor, in which any other mode within 15 cm⁻¹ of zero counts as 15. The modes are the whole cell's, at the lower cutoff. Structures and charges are r²SCAN's. A way that was still unjoined after a few rounds of NEBs was dropped, unless those put it under every joined hop, in which case more were run. In, Ga and Zn count as bonded to O, F or N within 2.65, 2.35 and 2.5 Å, and to Cl within 0.35 more. Two anions are bonded within 2.1 Å, or 2.3 with Cl. A metal's count of O leaves out an added O₂. Its bond to O is broken or made if it passes that length by 0.15 Å on both sides.", "film's_making": "The film is modelled by 8 cubic, periodic and stoichiometric cells of 171 atoms, with no surface and no hydrogen of their own. A learned potential cooled each from a melt, at 10 K/ps from 1,900 to 700 K, at no pressure. r²SCAN relaxed the cells to zero pressure, though a cube keeps a shear stress of about 1 GPa, and aged them: it put a vacancy (neutral, and +2) or a proton at each O, or a hydride beside each metal atom, relaxed, undid that and relaxed again, and kept any form that was over 0.04 eV lower with no O–O or metal–metal bond. A wider search can still find lower ones. A sputtered or ALD film isn't made so, and its structure may differ.", "known_errors": "At 14 sites of seven such defects in two compositions, r²SCAN's search was repeated with about twice the starts and paths. Two, of F and Cl in an O's place, found lower starts and hadn't ended. Of the others' 14 lowest barriers, eight stayed within 0.05 eV, and six fell, by 3 to 23%, so a lower hop is often missed. Converged again in cells four times as large, in r²SCAN at the lower cutoff, 13 barriers moved by 0.06 eV (root mean square; 4% of their mean), and one of them by about 20%. Another, which moves 26 atoms, didn't converge there. At the same structures, 94 r²SCAN barriers, none of them O₂'s, differed in VASP by 0.05 eV (root mean square; 4% of their mean), and the oxide ion's by 9%. Against the RPA at the same structures, 131 barriers of F, Cl, N₂ and the oxide ion differed by 8% in r²SCAN, 4% in HSE06, 5% in DD-PBE0 and 14% in HISS (root mean squares, over their mean of 1.3 eV). These defects' prefactors weren't tested, and nor was the harmonic approximation.", "lab_check": "We know of no measured barrier or rate that is surely this defect's, so these values are unchecked.", "cell": {"atoms": "In36 Ga18 Zn18 O99", "side_Å": 13.0, "film's_density_g/cm³": 6.1}, "site": "cell 6, site 131 (In3), an O that was chosen at random, apart from its cell's others", "charges": [{"charge": "+1", "start": {"it_is": "a chloride ion", "its_anions": [{"atom": "Cl", "its_metals_(and_how_many_O_each_has)": "In at 2.46 Å (5 O), In at 2.49 Å (5 O)", "Bader_charge_e": -0.66}]}, "search": "36 relaxations at neighbouring places, 15 NEBs and 19 saddles, some of which may be the same", "hops": [{"hop": "Cl moves to another place", "its_move_Å": 2.81, "its_metals": {"kept": "In2", "lost": "none", "gained": "In2"}, "from_its_site_at_the_start_and_the_end_Å": [0.8, 2.2], "an_O_ends_within_1_Å_of_where_it_was": false, "saddles_on_the_way": 3, "film's_change": {"furthest_move": "Cl by 2.81 Å", "move_over_0.5_Å": "1 Cl, 6 O, 2 In and 2 Zn", "bonds_broken": "6 In–O and 2 Zn–O", "bonds_made": "4 In–O and 2 Zn–O"}, "saddle": {"its_unstable_mode_moves_most": "Cl", "its_anions": [{"atom": "Cl", "its_metals_(and_how_many_O_each_has)": "In at 2.42 Å (5 O), In at 2.45 Å (5 O), In at 2.51 Å (4 O)", "Bader_charge_e": -0.61}], "atoms_within_3.5_Å_of_the_moving_Cl_xyz": "Cl 0.00 0.00 0.00; In 1.02 2.13 -0.56; In -1.25 -2.00 -0.68; In 0.86 -0.90 2.18; O -0.90 -2.10 1.52; O 2.00 1.58 1.25; O -0.81 2.15 -1.69; O 0.63 -2.95 -0.68; O -0.38 3.03 0.98; O -3.09 -1.14 -0.68", "imaginary_wavenumber_cm⁻¹": 82}, "end": {"it_is": "a chloride ion", "its_anions": [{"atom": "Cl", "its_metals_(and_how_many_O_each_has)": "In at 2.55 Å (5 O), In at 2.69 Å (5 O), In at 2.79 Å (5 O), In at 2.97 Å (5 O)", "Bader_charge_e": -0.66}]}, "end_over_the_start_eV": {"r²SCAN": 0.37, "HSE06": 0.47, "DD-PBE0": 0.47, "HISS": 0.54}, "barrier_eV": {"r²SCAN": 0.77, "HSE06": 0.75, "DD-PBE0": 0.74, "HISS": 0.66, "HSE06, relaxed": 0.77}, "barrier's_range_across_methods": {"eV": 0.11, "percent_of_their_mean": 15}, "zero-point_change_eV": 0.03, "rates": {"100 °C": {"prefactor_THz": 0.46, "log10_of_the_rate_per_second": {"r²SCAN": 1.3, "HSE06": 1.6, "DD-PBE0": 1.7, "HISS": 2.7, "HSE06, relaxed": 1.3}, "range_in_decades": 1.5}, "250 °C": {"prefactor_THz": 0.53, "log10_of_the_rate_per_second": {"r²SCAN": 4.3, "HSE06": 4.5, "DD-PBE0": 4.6, "HISS": 5.3, "HSE06, relaxed": 4.4}, "range_in_decades": 1.0}, "400 °C": {"prefactor_THz": 0.57, "log10_of_the_rate_per_second": {"r²SCAN": 6.0, "HSE06": 6.2, "DD-PBE0": 6.2, "HISS": 6.8, "HSE06, relaxed": 6.0}, "range_in_decades": 0.8}}, "notes": ["At the end, relaxing in HSE06 led to another structure, with a move of 0.5 Å, so that has no value."]}], "barriers_of_the_other_hops_that_were_found,_in_r²SCAN_at_the_lower_cutoff_eV": [2.37, 2.45, 2.46], "notes": ["While its hops were searched, it settled 0.07 eV under the first search's lowest form, in r²SCAN, and they start from there.", "r²SCAN's search also met a minimum 0.95 eV under the start, with the defect 2.6 Å away and 5 of the atoms moved by over 0.5 Å."]}], "note_on_the_runs": "A run of rough relaxations has up to four, with the time of all and the steps of the longest.", "run_times": ["rough r²SCAN relaxations of a search, in our DFT code, 10 runs (171 atoms): 566 to 3,169 s each on 4 vCPUs (AMD EPYC, Intel Xeon).", "rough r²SCAN bands, with their saddles and descents, in our DFT code, 15 runs (171 atoms): 194 to 6,026 s each on 4 vCPUs (AMD EPYC, Intel Xeon).", "r²SCAN saddle search and single point, in our DFT code (171 atoms): 192 s on 8 vCPUs (AMD EPYC).", "single points in HSE06, DD-PBE0, HISS, with the search for lower states, in our DFT code, 2 runs (171 atoms): 41 to 44 s each on one H100.", "HSE06 saddle search and single point, in our DFT code (171 atoms): 31 s on one H100.", "r²SCAN relaxation and single point, in our DFT code (171 atoms): 418 s on 8 vCPUs (Intel Xeon).", "HSE06 relaxation and single point, in our DFT code (171 atoms): 29 s on one H100.", "the whole cell's rough r²SCAN force constants, by finite differences, in our DFT code, 2 runs (171 atoms): 184 to 245 s each on one H100."]}